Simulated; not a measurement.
{"subject": "The ideal tensile strength of the Σ43 (335)[1-10] symmetric tilt boundary of Cu (fcc)", "series": ["Tensile strength of grain boundaries in Cu (fcc): symmetric tilt about [1-10]", "Tensile strength of the Σ43 (335)[1-10] symmetric tilt boundary in fcc crystals"], "method": "Plane-wave PAW DFT in VASP 6.6.1 (our patched build, which its runs name), at 0 K, without vibrations or spin–orbit coupling. A periodic bicrystal is stretched along its boundaries' normal, with its width held at the bulk's and no shear strain, and its atoms are relaxed at each step. The strength is the highest normal stress on that path. r²SCAN, PBEsol and RPBE each have a path of their own, on their own lattice and with their own random shaking. The cell is too small for a crack or a dislocation to start locally, so this is an ideal strength, far above a real one. The cell has 44 sites, is 2.5 Å across at its narrowest, and has two equivalent boundaries about 12 Å apart. Their starting form was proposed by a search on potentials, relaxed by DFT in our DFT code, and scaled to VASP's lattice. Strains count from that clean cell's height. The steps are of 3% strain, until the stress has fallen by a fifth, or for three steps after its highest. A bicrystal goes on past such a fall while it has slid more than it has opened, and for up to six steps after its highest while its stress is rising again. Two more, of 1.5% and 0.75%, then start from the highest point so far, and from any earlier peak that it fell a fifth from. Each step's start is shaken by 0.02 Å, and relaxed without symmetry, by an optimiser of ours, to 0.008 eV/Å, or until its stress is 30% under the highest. So a stress that is marked as not fully relaxed shows only where we stopped, and might have fallen to nothing. No test for saddles follows, and the highest point usually lies slightly past an instability. The perfect crystal is stretched along the same direction, but unshaken and in its smallest cell, so no slip or longer wave can lower its strength. The datasets are Cu, the cutoff is 450 eV, and the Gaussian smearing is 0.15 eV. The bicrystal's mesh is 11×4×1. Stresses are corrected for the basis's own (Pulay) stress, which was found from the bulk's energies, and is +0.9 GPa in r²SCAN. The k-points that are listed for the lattice's runs are counted before the crystal's symmetry reduced them. The paths have no spin.", "known_errors": "In our tests, other shaking and a finer k-mesh changed 15 strengths of six boundaries by a median 2%, but one by over 10% (Cu with Bi), and moved Cu's stresses before the peak by up to 9% of its strength, and Al's by about 5%. Merely rerunning an Ir boundary that rearranges changed its strength by up to 12%. Doubling the cell's narrow side lowered the strength of Mo's Σ5 (310) by 11%, and made the Σ3 (111) of Mo and W give way sooner too, but didn't change that of NiAl's Σ5 (310). A second code, our DFT code, with the unstretched cell's height and shear relaxed, gave seven r²SCAN strengths from 5% lower to 0.5% higher. ", "lab_check": "Ideal strengths of grain boundaries have no lab check, as real ones fail from flaws at far lower stresses.", "doubts": ["Some of these results are doubtful; see the notes after them."], "the_perfect_crystal": {"strain_percent_and_stress_GPa": {"r²SCAN": [[0.0, 0.1], [3.0, 6.8], [6.0, 12.1], [9.0, 16.3], [12.0, 19.4], [15.0, 21.6], [18.0, 23.0], [21.0, 23.5], [22.5, 23.5], [23.25, 23.5], [24.0, 23.5], [27.0, 23.0], [30.0, 22.4]], "PBEsol": [[0.0, 0.1], [3.0, 7.1], [6.0, 12.5], [9.0, 16.8], [12.0, 20.0], [15.0, 22.3], [18.0, 23.8], [21.0, 24.5], [24.0, 24.6], [24.75, 24.5], [25.5, 24.5], [27.0, 24.3], [30.0, 23.8], [33.0, 23.2]], "RPBE": [[0.0, 0.0], [3.0, 5.1], [6.0, 9.1], [9.0, 12.3], [12.0, 14.7], [15.0, 16.4], [18.0, 17.4], [21.0, 17.8], [22.5, 17.8], [23.25, 17.8], [24.0, 17.8], [27.0, 17.5], [30.0, 17.0]]}, "strength_GPa": {"r²SCAN": 23.5, "PBEsol": 24.6, "RPBE": 17.8}, "r²SCAN_at_the_highest_stress": {"mean_sideways_stress_GPa": 11.4, "shear_stress_on_the_plane_GPa": 2.7}}, "the_boundary": {"strain_percent_and_stress_GPa": {"r²SCAN": [[0.0, -0.1], [3.0, 5.3], [6.0, 9.1], [9.0, 12.3], [12.0, 15.1], [15.0, 17.4], [16.5, 18.1], [17.25, 12.2, "not fully relaxed"], [18.0, 10.6, "not fully relaxed"]], "PBEsol": [[0.0, 0.0], [3.0, 5.7], [6.0, 9.8], [9.0, 13.2], [12.0, 16.0], [15.0, 18.2], [16.5, 19.0], [17.25, 19.3], [18.0, 12.2, "not fully relaxed"]], "RPBE": [[0.0, -0.4], [3.0, 3.9], [6.0, 7.0], [9.0, 9.5], [12.0, 11.5], [15.0, 13.1], [16.5, 13.6], [17.25, 9.6, "not fully relaxed"], [18.0, 9.0, "not fully relaxed"]]}, "strength_GPa": {"r²SCAN": 18.1, "PBEsol": 19.3, "RPBE": 13.6}, "r²SCAN_at_the_highest_stress": {"mean_sideways_stress_GPa": 10.1, "shear_stress_on_the_plane_GPa": 0.0}, "r²SCAN_structures": {"most_stretched_bond": {"atoms": "Cu–Cu", "length_A": {"at_0_percent": 2.55, "at_the_highest_stress": 3.82}, "its_nearer_atom_from_a_boundary_A": 0.1}, "roomiest_hole": {"at_0_percent": {"radius_to_the_nearest_nucleus_A": 1.9, "that_atom's_first_distance_from_a_boundary_A": 1}, "at_the_highest_stress": {"radius_to_the_nearest_nucleus_A": 2.2, "that_atom's_first_distance_from_a_boundary_A": 1}, "at_18_percent_not_fully_relaxed": {"radius_to_the_nearest_nucleus_A": 2.7, "that_atom's_first_distance_from_a_boundary_A": 2}}, "largest_sideways_slip_between_neighbours_A": {"at_the_highest_stress": 0.6, "at_18_percent_not_fully_relaxed": 1.2}}}, "result": {"strength_GPa": {"r²SCAN": 18.1, "PBEsol": 19.3, "RPBE": 13.6}, "change_from_the_perfect_crystal_percent": {"r²SCAN": -23.1, "PBEsol": -21.3, "RPBE": -23.8}, "agreement": "The methods span 30% of the highest strength. In r²SCAN, PBEsol and RPBE it's weaker than the perfect crystal."}, "structure": {"about": "The bicrystal at its highest stress, relaxed in r²SCAN, in Cartesian Å. Its boundaries began near 0.5 and 0.0 of its height.", "cell": [[2.533, 0.0, 0.0], [-1.267, 8.306, 0.0], [0.0, 0.0, 28.252]], "atoms": ["Cu 0.00 8.30 -0.08", "Cu 0.00 4.26 0.89", "Cu 1.26 2.10 1.75", "Cu -0.01 6.12 3.05", "Cu 1.26 8.25 2.32", "Cu 1.26 3.96 3.46", "Cu -0.01 1.82 4.15", "Cu -0.01 7.97 4.78", "Cu 1.26 5.79 5.38", "Cu -0.01 3.64 5.97", "Cu 1.26 1.49 6.58", "Cu 1.26 7.63 7.19", "Cu 0.00 5.49 7.80", "Cu 1.27 3.33 8.39", "Cu 0.00 1.16 9.00", "Cu 0.00 7.33 9.63", "Cu 1.27 5.17 10.26", "Cu 0.01 3.00 10.76", "Cu 1.27 0.88 11.50", "Cu 1.27 7.00 12.04", "Cu 0.01 4.77 12.69", "Cu 0.01 2.30 13.35", "Cu 1.28 0.01 14.04", "Cu 1.28 4.05 15.02", "Cu 0.01 6.22 15.87", "Cu 1.28 2.19 17.17", "Cu 0.01 0.06 16.44", "Cu 0.02 4.35 17.58", "Cu 1.28 6.50 18.27", "Cu 1.28 0.34 18.90", "Cu 0.02 2.53 19.50", "Cu 1.28 4.67 20.09", "Cu 0.01 6.82 20.70", "Cu 0.01 0.68 21.32", "Cu 1.28 2.83 21.93", "Cu 0.01 4.98 22.52", "Cu 1.27 7.15 23.12", "Cu 1.27 0.99 23.75", "Cu 0.01 3.15 24.38", "Cu 1.27 5.31 24.89", "Cu 0.00 7.44 25.62", "Cu 0.00 1.31 26.16", "Cu 1.27 3.54 26.82", "Cu 1.27 6.01 27.48"]}, "notes_on_the_results": {"doubts": ["Of its clean, unstrained form in our DFT code: the grains are distorted even in their middles (an atom's neighbours lie up to 0.14 Å from their places), so the two boundaries interact."]}, "run_times": ["r²SCAN stresses of the perfect crystal, for its lattice, in VASP (1 atoms): 138 s on 16 vCPUs (AMD EPYC).", "PBEsol stresses of the perfect crystal, for its lattice, in VASP (1 atoms): 50 s on 16 vCPUs (AMD EPYC).", "RPBE stresses of the perfect crystal, for its lattice, in VASP (1 atoms): 86 s on 16 vCPUs (AMD EPYC).", "r²SCAN relaxation in VASP, 9 runs (44 atoms): 2,766 to 6,447 s each on 32 vCPUs (AMD EPYC, Intel Xeon).", "PBEsol relaxation in VASP, 9 runs (44 atoms): 1,056 to 3,028 s each on 32 vCPUs (AMD EPYC, Intel Xeon).", "RPBE relaxation in VASP, 9 runs (44 atoms): 813 to 3,186 s each on 32 vCPUs (AMD EPYC, Intel Xeon).", "r²SCAN relaxation in VASP, 13 runs (1 atoms): 140 to 212 s each on 16 vCPUs (AMD EPYC, Intel Xeon).", "PBEsol relaxation in VASP, 14 runs (1 atoms): 31 to 60 s each on 16 vCPUs (AMD EPYC, Intel Xeon).", "RPBE relaxation in VASP, 13 runs (1 atoms): 48 to 94 s each on 16 vCPUs (AMD EPYC, Intel Xeon)."]}